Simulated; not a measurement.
{"formula": "Cs2Li3GaS4", "space_group": "Ibam", "property": "Bader charges", "method": {"name": "r²SCAN, with Bader's analysis of the density", "program": "our DFT code", "known_error": "In our tests on over 100 crystals, our DFT code's and VASP's mean charges of an element differed by 0.01 e in the median, and by about 0.3 e at most, in perchlorates, where our DFT code's match a calculation with all the electrons."}, "notes": ["A Bader charge is not an oxidation state: in a salt it's usually smaller, and in an alloy it also counts how the atoms share the space.", "Our own script averages the atoms' charges, and gives any maximum of the density on a bond between two like atoms of a non-metal or metalloid to those atoms.", "The remaining notes are on the crystal's structure and ground state.", "The gap in r²SCAN is typically 20 to 30% too narrow, by our tests."], "values": {"mean_charges_e": {"Cs": 0.81, "Li": 0.88, "Ga": 1.26, "S": -1.38}, "mean_basin_volumes_Å3": {"Cs": 36.2, "Li": 3.6, "Ga": 12.4, "S": 35.6}}, "structure": {"cell": {"a": 5.845, "b": 11.644, "c": 13.995}, "sites": [["Cs", "8j", 0.2381, 0.1266, 0], ["Li", "4a", 0, 0, 0.25], ["Li", "8g", 0, 0.2432, 0.25], ["Ga", "4b", 0.5, 0, 0.25], ["S", "16k", 0.2298, 0.3822, 0.1594]], "relaxed_in": "r²SCAN", "starting_structure": "a guess, made by putting other elements into another crystal's structure, and relaxing or resizing it with learned potentials"}, "ground_state": {"method": "r²SCAN", "program": "our DFT code", "energy_above_hull_meV_per_atom": 0, "magnetic_order": "none"}, "run_times": {"this_property": ["Our DFT code, r²SCAN single point with Bader charges (20 atoms, 80 k-points): 54 s on 4 vCPUs (Intel Xeon)."]}}